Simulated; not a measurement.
{"formula": "Ra3Zr2S7", "space_group": "I4/mmm", "property": "orbital make-up of the electronic states", "method": {"name": "r²SCAN+rVV10, with Löwdin's projections of the states", "program": "our DFT code", "known_error": "In our tests on 61 crystals, our DFT code and VASP agreed within 0.05 eV on a centre and 1 point on a share nine times in ten, but another choice of orbitals often changes a share by 10 to 60% of itself, and typically moves a centre by 0.1 eV, or by 0.3 for an early metal's d and 0.7 for a metal's p."}, "notes": ["Our DFT code projects the states on free atoms' orbitals, made orthogonal by Löwdin's method, and our own script averages over energy, so counts and shares are approximate.", "A shell's centre is the mean energy of the middle 80% of its filled states, over all its element's atoms, and its marks are the means around their 10% and 90% points. Its count includes its share of the bonds, so a formally empty shell has one too.", "Energies are from the valence-band top, and states are counted down to −17 eV. A shell may have gaps between its marks, so its centre is a mean and needn't be a level. Weight in a distant band can pull a mark far out, and the centre too.", "The shares of the highest filled and the lowest empty state are means over any states that are degenerate with them. Those within 0.3 eV can differ, since a flatter band nearby can outweigh that state.", "The rest of the states lies in shells that aren't named, such as most elements' outer s, or in no orbital, as between the atoms. Most metals' empty p shells aren't projected on, so their neighbours' counts and shares take in part of that weight.", "The empty d shell of Ra is projected on for the shares, and not for the counts.", "The d shell of Ra is wide enough to take in part of the neighbours' states, so its weight in the filled states can be too high.", "The values leave out spin–orbit coupling.", "The remaining notes are on the crystal's structure and ground state.", "Nearly all the compounds of Ra from which the hull is built are copies of like elements' compounds, so a missing competing phase is likelier than usual."], "caution": "The crystal's structure or ground state is in some doubt; see the notes after the results.", "structure": {"cell": {"a": 5.023, "c": 26.119}, "sites": [["Ra", "2a", 0, 0, 0], ["Ra", "4e", 0, 0, 0.1816], ["Zr", "4e", 0, 0, 0.4014], ["S", "2b", 0, 0, 0.5], ["S", "4e", 0, 0, 0.3043], ["S", "8g", 0, 0.5, 0.0952]], "relaxed_in": "r²SCAN+rVV10", "starting_structure": "a guess, made by putting other elements into another crystal's structure, with its cell estimated from like compounds, by learned potentials and a fit to DFT's volumes"}, "values": {"filled_shells": {"Zr 4d": {"electrons_per_atom": 2.7, "centre_eV": null, "lower_mark_eV": null, "upper_mark_eV": -1.6}, "S 3p": {"electrons_per_atom": 5.0, "centre_eV": -1.94, "lower_mark_eV": -3.6, "upper_mark_eV": -0.5}}, "shares_within_0.3_eV_of_the_valence_band_top_percent": {"S 3p": 94, "Ra 6d": 4, "the rest": 2}, "shares_within_0.3_eV_of_the_conduction_band_bottom_percent": {"Zr 4d": 85, "Ra 6d": 6, "S 3p": 5, "the rest": 4}, "shares_of_the_highest_filled_state_percent": {"S 3p": 96, "Ra 6d": 2, "the rest": 2}, "shares_of_the_lowest_empty_state_percent": {"Zr 4d": 88, "Ra 6d": 7, "the rest": 4}}, "ground_state": {"method": "r²SCAN+rVV10", "program": "our DFT code", "energy_above_hull_meV_per_atom": 0, "magnetic_order": "none"}, "notes_on_the_results": {"notes": ["Part of Zr 4d lies far down, among the s bands, which pull its lower mark down to −10.6 eV, and can pull its centre too, which comes out at −3.54 eV, so neither is given as a value.", "The remaining notes are on the crystal's structure and ground state.", "At its size, the gap in r²SCAN+rVV10 is typically 20 to 40% too narrow, by our tests, and can be under half the real one."]}, "run_times": {"this_property": ["Our DFT code, r²SCAN+rVV10 single point with density of states, 2 runs (12 atoms, 6×6×6 k-mesh, 11×11×11 k-mesh for the density of states): 36 to 71 s each on 16 vCPUs (Intel Xeon).", "Of these, the runs added for the analysis of the shells (methods run: r²SCAN+rVV10) used 19 vCPU-minutes.", "Of these, the runs added for the analysis of the band edges (methods run: r²SCAN+rVV10) used 9.6 vCPU-minutes.", "A calculation may also rest on runs that weren't added for it."]}}